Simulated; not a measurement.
{"formula": "Ni6InBi", "space_group": "P4/mmm", "property": "plasma frequency and Fermi velocity", "method": {"name": "r²SCAN", "program": "The DFT code and BoltzTraP2 26.3.1", "known_error": "In our tests on 28 metals, its plasma frequencies missed the measured ones by 13% in the median and were mostly too high, most of all in the magnets Fe and FeSn, at 1.7 and 2.6 times the measured."}, "notes": ["BoltzTraP2 interpolated the bands from 455 irreducible k-points. The sums over the Fermi surface are at 300 K, without spin–orbit coupling. The plasma frequency is Drude's, unscreened. All electrons are taken to have one mean free path λ, which isn't calculated. Correlations that make electrons heavier are left out.", "These are the figures of the magnetic order that is given, and can change much with that order."], "caution": "The crystal's structure or ground state is in some doubt; see the notes after the results.", "structure": {"cell": {"a": 3.738, "c": 7.474}, "sites": [["Ni", "1a", 0, 0, 0], ["Ni", "1b", 0, 0, 0.5], ["Ni", "4i", 0, 0.5, 0.2449], ["In", "1c", 0.5, 0.5, 0], ["Bi", "1d", 0.5, 0.5, 0.5]], "relaxed_in": "r²SCAN", "starting_structure": "a guess, made by putting other elements into a known structure and scaling its cell"}, "values": {"plasma_frequency_eV": 2.13, "rms_fermi_velocity_1e5_m_per_s": 1.99, "resistivity_times_mean_free_path_1e-16_ohm_m2": 26.2, "lowest_plasma_frequency_eV": 2.03, "highest_plasma_frequency_eV": 2.18, "resistivity_times_mean_free_path_along_best_axis_1e-16_ohm_m2": 25.3, "resistivity_times_mean_free_path_along_worst_axis_1e-16_ohm_m2": 28.0, "spin_polarisation_of_current_percent": 7}, "ground_state": {"method": "r²SCAN", "program": "dft", "energy_above_hull_meV_per_atom": 130, "magnetic_order": "ferromagnetic", "kind_of_order_is_decided_in_this_method": false}, "notes_on_the_results": {"notes": ["The plasma frequency is 2.18 eV in the ab plane and 2.03 along c, with a root mean square of 2.13.", "The resistivity times λ is 25.3 × 10⁻¹⁶ Ω m² in the ab plane and 28.0 along c, with a harmonic mean of 26.2.", "The mean plasma frequency is 1.56 eV for the majority spin and 1.45 eV for the minority spin, which add in squares. In these sums the two spins have 0.12 and 0.45 states per eV and atom, with root-mean-square velocities of 3.16 and 1.52 × 10⁵ m/s. With one relaxation time, the current's spin polarisation is 7%, in favour of the majority spin.", "The remaining notes are on the crystal's structure and ground state.", "The magnetic order is undecided, since the lowest states are too close to rank with confidence. DFT often gives a metal weak moments that the real one lacks, so this one's may not be real."]}, "run_times": {"this_property": ["r²SCAN single point with band energies, 5 runs (8 atoms, 968 k-points, spin-polarised): from 15 s (bands at 75 k-points) to 28 s (bands at 320 k-points) on 16 vCPUs (AMD EPYC), summing to 1.8 min.", "BoltzTraP2, band interpolation and Boltzmann transport, 3 runs (8 atoms, 16 bands): from 6 s (75 irreducible k-points) to 7 s (455 irreducible k-points) on 4 vCPUs (Intel Xeon), summing to 19 s.", "Together these used 30 vCPU-minutes."]}}